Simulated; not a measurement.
{"formula": "Ca3NiGa3Si2", "space_group": "P-62m", "property": "plasma frequency and Fermi velocity", "method": {"name": "r²SCAN", "program": "The DFT code and BoltzTraP2 26.3.1", "known_error": "In our tests on 28 metals, its plasma frequencies missed the measured ones by 13% in the median and were mostly too high, most of all in the magnets Fe and FeSn, at 1.7 and 2.6 times the measured."}, "notes": ["BoltzTraP2 interpolated the bands from 112 irreducible k-points. The sums over the Fermi surface are at 300 K, without spin–orbit coupling. The plasma frequency is Drude's, unscreened. All electrons are taken to have one mean free path λ, which isn't calculated. Correlations that make electrons heavier are left out."], "structure": {"cell": {"a": 6.829, "c": 4.283}, "sites": [["Ca", "3f", 0.414, 0, 0], ["Ni", "1a", 0, 0, 0], ["Ga", "3g", 0.7661, 0, 0.5], ["Si", "2d", "1/3", "2/3", 0.5]], "relaxed_in": "r²SCAN", "starting_structure": "a guess, made by putting other elements into a known structure and scaling its cell"}, "values": {"plasma_frequency_eV": 3.41, "rms_fermi_velocity_1e5_m_per_s": 5.42, "resistivity_times_mean_free_path_1e-16_ohm_m2": 25.1, "lowest_plasma_frequency_eV": 2.82, "highest_plasma_frequency_eV": 3.66, "resistivity_times_mean_free_path_along_best_axis_1e-16_ohm_m2": 23.1, "resistivity_times_mean_free_path_along_worst_axis_1e-16_ohm_m2": 30.7}, "ground_state": {"method": "r²SCAN", "program": "dft", "energy_above_hull_meV_per_atom": 138, "magnetic_order": "none"}, "notes_on_the_results": {"notes": ["The plasma frequency is 3.66 eV in the ab plane and 2.82 along c, with a root mean square of 3.41. On their own k-mesh, these sums have 0.29 states per eV and atom at the Fermi level.", "The resistivity times λ is 23.1 × 10⁻¹⁶ Ω m² in the ab plane and 30.7 along c, with a harmonic mean of 25.1."]}, "run_times": {"this_property": ["r²SCAN single point with band energies, 2 runs (9 atoms, 324 k-points): 17 s (bands at 48 k-points) and 23 s (bands at 112 k-points) on 4 vCPUs (AMD EPYC).", "r²SCAN single point with band energies (9 atoms, 324 k-points, bands at 320 k-points): 20 s on 16 vCPUs (AMD EPYC).", "BoltzTraP2, band interpolation and Boltzmann transport, 2 runs (9 atoms, 4 bands): 5 s (112 irreducible k-points) and 6 s (48 irreducible k-points) on 4 vCPUs (AMD EPYC).", "Together these used 8.7 vCPU-minutes."]}}